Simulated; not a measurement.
{"material": "Pmc2₁ AlGaN₂(100) [wurtzite (11-20)] on P-4m2 AlGaAs₂(112) [zincblende (110)]", "family": "junctions of semiconductors and insulators", "design": {"substrate": "AlGaAs2", "film": "AlGaN2", "fit": 1}, "method": "One abrupt interface between two stoichiometric slabs in vacuum, at 0 K, with the film strained to the substrate. Indices are on the axes of each space group's standard setting. Each crystal was relaxed beforehand in r²SCAN+rVV10 in VASP. The learned potential PET-MAD ranked its faces and endings, and with D3 chose the arrangement, and but for magnetic metals and some other magnets set the film's thinning and inner displacements and each slab's far face, which DFT holds as they are. r²SCAN+rVV10 in our DFT code (PAW, 480 eV, dipole correction) relaxed up to 6 Å on each side of the interface, and the same atoms of each slab alone, for up to three pairs of endings. The values are those of the pair with the highest work of separation less the cost of its two cuts, which is the potential's less what the bare slabs gain in DFT. Band edges are those of the unstrained bulk crystals in HSE06, plus any spin–orbit shift from r²SCAN in VASP, lined up by the atoms' potentials in each slab's middle, and followed to the interface along any field there.", "check_against_measurements": {"summary": "The valence offsets were compared with published measurements on 103 pairs, whatever face was measured, and the conduction offsets on 40, many of them derived from measured gaps. They were 0.91 and 0.93 eV off (root mean square). Half of the valence offsets were within 0.38 eV, but 19 missed by over 1 eV, and the worst by 3.9 eV. Sorted afterwards, those with a face that is said to be made neutral by a partly filled plane, or with a warning of a field, did no better than predicting no change, and those with a gap of over 6 eV were about 1.2 eV off. The work and the dipole are unchecked. About a fifth of the library was added after this comparison: most of its magnets, ordered alloys and semimetals, every crystal of over 24 atoms, and those with Pr, Nd or a noble gas.", "properties": {"valence offset": {"bar": "missed, with a mean error in a change of 0.92 eV, against a bar of 0.35 and 1.76 for predicting no change", "least_change_taken_as_resolved": "0.95 eV"}, "conduction offset": {"bar": "missed, with a mean error in a change of 0.70 eV, against a bar of 0.35 and 1.42 for predicting no change", "least_change_taken_as_resolved": "0.95 eV"}}}, "warnings": ["Under this face, AlGaN₂'s ordered cell has planes with unlike shares of Ga and Al, where a random alloy's are alike. So its bare levels and the values belong to this ordering and ending, and needn't be the alloy's.", "AlGaAs₂ is a small ordered cell, which stands for a crystal whose mixed atoms are usually disordered. Its gap and band edges may differ from a random one's by a few tenths of an eV.", "AlGaN₂ is a small ordered cell, which stands for a crystal whose mixed atoms are usually disordered. Its gap and band edges may differ from a random one's by a few tenths of an eV.", "Nothing tests how far the two crystals would react in time, or whether this interface could be grown. Other faces, endings or oxygen contents can give very different values."], "substrate": {"formula": "AlGaAs2", "space_group": "P-4m2", "lattice_lengths_A": [3.996, 3.996, 5.672], "face": "(112)", "cells_in_the_ending": 1, "outer_planes_before_relaxing": "AlGaAs₂, AlGaAs₂ at 2.0 Å", "on_the_relaxed_bare_face": "each element's outermost atom lies at a depth of 0.0 Å for As, 0.7 Å for Ga and 0.7 Å for Al", "hse06_gap_eV": 1.75, "r2scan_rvv10_gap_without_spin_orbit_coupling_eV": 1.46, "spin_orbit_coupling_included": true, "bare_ionisation_energy_eV": 5.47, "bare_electron_affinity_eV": 3.72}, "film": {"formula": "AlGaN2", "space_group": "Pmc2_1", "lattice_lengths_A": [3.141, 5.435, 5.088], "face": "(100)", "cells_in_the_ending": 1, "outer_planes_before_relaxing": "Ga₂N₂, Al₂N₂ at 1.6 Å", "on_the_relaxed_bare_face": "each element's outermost atom lies at a depth of 0.0 Å for N, 0.2 Å for Ga and 1.4 Å for Al", "note": "The lattice lengths are the unstrained crystal's, and the bare levels the strained film's.", "hse06_gap_eV": 4.39, "r2scan_rvv10_gap_without_spin_orbit_coupling_eV": 3.55, "spin_orbit_coupling_included": true, "bare_ionisation_energy_eV": 7.16, "bare_electron_affinity_eV": 2.78}, "fit": "3 cells of AlGaN₂(100) on 2 of AlGaAs₂(112), with [010] along [1-10], in 90.5 Å² and 232 atoms; the film is strained by +4.9% and +4.0% in the plane and −2.0% along its normal", "values": {"valence_offset_eV": -1.82, "conduction_offset_eV": 0.81, "work_of_separation_J_per_m2": 1.26, "shortest_distance_across_A": 1.9, "interface_dipole_eV": -0.13, "alignment": "straddling (type I), with the lower conduction edge in AlGaAs₂ and the higher valence edge in AlGaAs₂"}, "standard_errors": {}, "definitions": {"valence_offset_eV": "The film's valence edge less the substrate's.", "conduction_offset_eV": "The film's conduction edge less the substrate's.", "work_of_separation_J_per_m2": "The energy to part the interface into two relaxed slabs, with the film still strained.", "shortest_distance_across_A": "The shortest distance between an atom of the substrate and one of the film.", "interface_dipole_eV": "How far joining raises the film's levels against the substrate's, from where a common vacuum level puts them."}, "search": ["the learned potential PET-MAD, with D3's dispersion, relaxed 32 placings of 2 pairs of endings, and has a work of separation of 1.20 J/m² for this one", "AlGaAs₂ ends, before relaxing and in one cell of its face, in AlGaAs₂, AlGaAs₂ at 2.0 Å", "AlGaN₂ ends, before relaxing and in one cell of its face, in Ga₂N₂, Al₂N₂ at 1.6 Å", "AlGaAs₂'s indices are on its ordered cell's axes, and its (112) is the (110) face of its parent zincblende", "AlGaN₂'s indices are on its ordered cell's axes, and its (100) is the (11-20) face of its parent wurtzite"], "other_endings": ["in the same DFT with AlGaN₂ ending in Al₂N₂, Ga₂N₂ at 1.6 Å, which ranks 0.07 J/m² behind: valence offset −1.98 eV, conduction offset +0.66 eV, dipole −0.60 eV and work of separation 1.19 J/m², with a bare ionisation energy of 6.84 eV for AlGaN₂ and N–Al nearest across (its joined cell's furthest atom, of Al, moved 1.26 Å; less sure, for a rearranged joined cell)"], "bonding": "shortest distance across 1.90 Å (N–Al, the film's atom first); contacts within 1.17 times their covalent radii and 0.7 Å of both atoms' shortest: N–Al 2.2 per nm² at 1.90–1.93 Å, N–Ga 1.1 per nm² at 1.93 Å, N–As 2.2 per nm² at 1.98–2.01 Å, Ga–Ga 1.1 per nm² at 2.35 Å, Ga–As 3.3 per nm² at 2.41–2.47 Å, Ga–Al 1.1 per nm² at 2.50 Å", "structure": {"cell_A": [[5.651, 0.0, 0.0], [0.0, 16.013, 0.0], [0.0, 0.0, 53.76]], "symbols": "As Ga Al As As Ga Al As As Ga Al As As Ga Al As As Ga Al As As Ga Al As As Ga Al As As Ga Al As As Ga Al As As Ga Al As As Ga Al As As Ga Al As As Ga Al As As Ga Al As As Ga Al As As Ga Al As As Ga Al As As Ga Al As As Ga Al As As Ga Al As As Ga Al As As Ga Al As Al Al N N Ga Ga N N Al Al N N Ga Ga N N Al Al N N Ga Ga N N Al Al N N Ga Ga N N Al Al N N Ga Ga N N Al Al N N Ga Ga N N Al Al N N Ga Ga N N Al Al N N Ga Ga N N Al Al N N Ga Ga N N Al Al N N Ga Ga N N Al Al N N Ga Ga N N Al Al N N Ga Ga N N Al Al N N Ga Ga N N Al Al N N Ga Ga N N Al Al N N Ga Ga N N Al Al N N Ga Ga N N Al Al N N Ga Ga N N Al Al N N Ga Ga N N", "substrate_atoms": 88, "positions_from_the_learned_potential_A": [[4.04, 1.96, 7.46], [5.23, 3.95, 8.14], [5.23, 7.97, 8.13], [4.07, 5.96, 7.47], [1.42, 7.96, 9.7], [2.84, 1.95, 9.61], [2.84, 5.96, 9.59], [1.42, 3.96, 9.71], [4.21, 5.95, 11.66], [5.63, 7.95, 11.71], [5.64, 3.96, 11.71], [4.22, 1.96, 11.68], [1.41, 3.95, 13.69], [2.83, 5.95, 13.69], [2.83, 1.95, 13.69], [1.41, 7.96, 13.69], [4.24, 1.96, 15.69], [0.0, 3.96, 15.69], [0.0, 7.96, 15.69], [4.24, 5.96, 15.69], [1.41, 7.97, 17.69], [2.83, 1.96, 17.69], [2.83, 5.97, 17.69], [1.41, 3.97, 17.7], [4.24, 5.97, 19.69], [0.0, 7.98, 19.7], [0.0, 3.97, 19.7], [4.24, 1.97, 19.7], [1.41, 3.98, 21.69], [2.83, 5.98, 21.7], [2.83, 1.98, 21.7], [1.41, 7.99, 21.7], [4.28, 1.97, 23.61], [5.64, 4.0, 23.71], [0.02, 7.98, 23.73], [4.23, 6.01, 23.77], [1.41, 8.0, 25.8], [2.81, 2.0, 25.52], [2.76, 5.93, 25.76], [1.41, 3.95, 25.71], [3.81, 6.18, 28.0], [5.46, 0.01, 27.58], [0.55, 3.43, 28.0], [4.24, 2.11, 27.44], [4.04, 9.97, 7.46], [5.23, 11.96, 8.14], [5.23, 15.98, 8.13], [4.07, 13.96, 7.47], [1.42, 15.96, 9.7], [2.84, 9.96, 9.61], [2.84, 13.97, 9.59], [1.42, 11.97, 9.71], [4.21, 13.96, 11.66], [5.63, 15.96, 11.71], [5.64, 11.97, 11.71], [4.22, 9.97, 11.68], [1.41, 11.96, 13.69], [2.83, 13.96, 13.69], [2.83, 9.96, 13.69], [1.41, 15.96, 13.69], [4.24, 9.96, 15.69], [0.0, 11.97, 15.69], [0.0, 15.97, 15.69], [4.24, 13.97, 15.69], [1.41, 15.97, 17.69], [2.83, 9.97, 17.69], [2.83, 13.97, 17.69], [1.41, 11.98, 17.7], [4.24, 13.98, 19.69], [5.65, 15.98, 19.7], [0.0, 11.98, 19.7], [4.24, 9.98, 19.7], [1.41, 11.99, 21.69], [2.83, 13.99, 21.7], [2.83, 9.99, 21.7], [1.41, 15.99, 21.7], [4.23, 9.95, 23.74], [5.65, 11.95, 23.71], [0.0, 15.98, 23.66], [4.27, 13.97, 23.64], [1.38, 16.01, 25.63], [2.92, 9.99, 25.8], [2.73, 14.0, 25.5], [1.45, 11.94, 25.73], [4.18, 13.98, 27.37], [0.12, 7.87, 27.9], [0.23, 12.43, 27.78], [4.42, 10.15, 27.88], [0.08, 13.69, 46.11], [4.28, 11.02, 46.11], [0.19, 15.47, 46.3], [4.17, 12.8, 46.3], [1.25, 10.89, 44.89], [3.1, 13.56, 44.89], [1.23, 12.93, 44.85], [3.12, 15.6, 44.85], [0.28, 13.58, 43.26], [4.08, 10.91, 43.26], [0.24, 15.54, 43.29], [4.12, 12.87, 43.29], [1.24, 10.91, 41.75], [3.12, 13.57, 41.75], [1.23, 12.94, 41.75], [3.13, 15.6, 41.75], [0.28, 13.58, 40.21], [4.07, 10.9, 40.21], [0.23, 15.54, 40.21], [4.13, 12.86, 40.21], [1.23, 10.91, 38.67], [3.12, 13.57, 38.68], [1.22, 12.95, 38.67], [3.13, 15.6, 38.67], [0.28, 13.58, 37.14], [4.07, 10.9, 37.14], [0.23, 15.54, 37.14], [4.13, 12.86, 37.14], [1.23, 10.91, 35.6], [3.12, 13.57, 35.6], [1.22, 12.95, 35.6], [3.13, 15.6, 35.6], [0.27, 13.59, 34.05], [4.07, 10.92, 34.07], [0.22, 15.53, 34.06], [4.12, 12.86, 34.03], [1.25, 10.93, 32.58], [3.11, 13.6, 32.5], [1.19, 12.93, 32.47], [3.12, 15.6, 32.59], [0.22, 13.58, 30.93], [4.14, 10.89, 30.98], [0.14, 15.52, 31.0], [4.09, 12.82, 30.89], [1.48, 10.89, 29.72], [3.01, 13.76, 29.46], [1.2, 12.75, 29.39], [2.88, 15.6, 29.76], [0.08, 8.35, 46.11], [4.28, 5.68, 46.11], [0.19, 10.13, 46.3], [4.17, 7.46, 46.3], [1.25, 5.56, 44.89], [3.1, 8.23, 44.89], [1.23, 7.59, 44.85], [3.12, 10.26, 44.85], [0.28, 8.24, 43.26], [4.08, 5.57, 43.26], [0.24, 10.2, 43.29], [4.12, 7.53, 43.29], [1.24, 5.57, 41.75], [3.12, 8.23, 41.75], [1.23, 7.6, 41.75], [3.13, 10.26, 41.75], [0.28, 8.24, 40.21], [4.07, 5.56, 40.21], [0.23, 10.21, 40.21], [4.13, 7.52, 40.21], [1.23, 5.57, 38.67], [3.12, 8.23, 38.68], [1.22, 7.61, 38.67], [3.13, 10.26, 38.67], [0.28, 8.24, 37.14], [4.07, 5.56, 37.14], [0.23, 10.21, 37.14], [4.13, 7.52, 37.14], [1.23, 5.57, 35.6], [3.12, 8.23, 35.6], [1.22, 7.61, 35.6], [3.13, 10.26, 35.6], [0.27, 8.23, 34.08], [4.08, 5.56, 34.08], [0.22, 10.2, 34.05], [4.12, 7.53, 34.06], [1.25, 5.56, 32.55], [3.1, 8.23, 32.56], [1.21, 7.6, 32.54], [3.14, 10.27, 32.49], [0.24, 8.18, 31.03], [4.11, 5.57, 31.05], [0.26, 10.15, 30.97], [4.1, 7.52, 31.02], [1.14, 5.45, 29.38], [2.99, 8.01, 29.49], [1.12, 7.52, 29.51], [3.2, 10.05, 29.45], [0.08, 3.01, 46.11], [4.28, 0.34, 46.11], [0.19, 4.79, 46.3], [4.17, 2.12, 46.3], [1.25, 0.22, 44.89], [3.1, 2.89, 44.89], [1.23, 2.25, 44.85], [3.12, 4.92, 44.85], [0.28, 2.9, 43.26], [4.08, 0.23, 43.26], [0.24, 4.87, 43.29], [4.12, 2.2, 43.29], [1.24, 0.23, 41.75], [3.12, 2.9, 41.75], [1.23, 2.26, 41.75], [3.13, 4.93, 41.75], [0.28, 2.9, 40.21], [4.07, 0.23, 40.21], [0.23, 4.87, 40.21], [4.13, 2.19, 40.21], [1.23, 0.23, 38.67], [3.12, 2.89, 38.68], [1.22, 2.27, 38.67], [3.13, 4.92, 38.67], [0.28, 2.9, 37.14], [4.07, 0.23, 37.14], [0.23, 4.87, 37.14], [4.13, 2.19, 37.14], [1.23, 0.23, 35.6], [3.12, 2.89, 35.6], [1.22, 2.27, 35.6], [3.13, 4.92, 35.6], [0.28, 2.89, 34.07], [4.07, 0.23, 34.09], [0.23, 4.86, 34.07], [4.13, 2.19, 34.06], [1.22, 0.2, 32.51], [3.11, 2.89, 32.54], [1.22, 2.25, 32.52], [3.13, 4.93, 32.53], [0.29, 2.93, 31.02], [4.02, 0.25, 31.02], [0.23, 4.87, 31.05], [4.15, 2.22, 30.99], [1.2, 0.32, 29.47], [3.17, 2.9, 29.45], [1.27, 2.41, 29.46], [3.24, 5.02, 29.46]], "relaxed_positions_A": [[4.04, 1.96, 7.46], [5.23, 3.95, 8.14], [5.23, 7.97, 8.13], [4.07, 5.96, 7.47], [1.42, 7.96, 9.7], [2.84, 1.95, 9.61], [2.84, 5.96, 9.59], [1.42, 3.96, 9.71], [4.21, 5.95, 11.66], [5.63, 7.95, 11.71], [5.64, 3.96, 11.71], [4.22, 1.96, 11.68], [1.41, 3.95, 13.69], [2.83, 5.95, 13.69], [2.83, 1.95, 13.69], [1.41, 7.96, 13.69], [4.24, 1.96, 15.69], [0.0, 3.96, 15.69], [0.0, 7.96, 15.69], [4.24, 5.96, 15.69], [1.41, 7.97, 17.69], [2.83, 1.96, 17.69], [2.83, 5.97, 17.69], [1.41, 3.97, 17.7], [4.24, 5.97, 19.69], [0.0, 7.98, 19.7], [0.0, 3.97, 19.7], [4.24, 1.97, 19.7], [1.41, 3.98, 21.69], [2.83, 5.98, 21.7], [2.83, 1.98, 21.7], [1.41, 7.99, 21.7], [4.28, 1.97, 23.61], [5.64, 3.99, 23.71], [0.03, 7.97, 23.75], [4.23, 6.0, 23.77], [1.43, 7.99, 25.82], [2.82, 2.0, 25.52], [2.77, 5.91, 25.77], [1.4, 3.93, 25.7], [3.8, 6.23, 28.02], [5.46, 0.02, 27.62], [0.55, 3.45, 28.0], [4.23, 2.14, 27.46], [4.04, 9.97, 7.46], [5.23, 11.96, 8.14], [5.23, 15.98, 8.13], [4.07, 13.96, 7.47], [1.42, 15.96, 9.7], [2.84, 9.96, 9.61], [2.84, 13.97, 9.59], [1.42, 11.97, 9.71], [4.21, 13.96, 11.66], [5.63, 15.96, 11.71], [5.64, 11.97, 11.71], [4.22, 9.97, 11.68], [1.41, 11.96, 13.69], [2.83, 13.96, 13.69], [2.83, 9.96, 13.69], [1.41, 15.96, 13.69], [4.24, 9.96, 15.69], [0.0, 11.97, 15.69], [0.0, 15.97, 15.69], [4.24, 13.97, 15.69], [1.41, 15.97, 17.69], [2.83, 9.97, 17.69], [2.83, 13.97, 17.69], [1.41, 11.98, 17.7], [4.24, 13.98, 19.69], [5.65, 15.98, 19.7], [0.0, 11.98, 19.7], [4.24, 9.98, 19.7], [1.41, 11.99, 21.69], [2.83, 13.99, 21.7], [2.83, 9.99, 21.7], [1.41, 15.99, 21.7], [4.24, 9.95, 23.74], [5.64, 11.95, 23.71], [0.01, 15.99, 23.67], [4.27, 13.97, 23.64], [1.37, 16.01, 25.64], [2.92, 10.0, 25.8], [2.73, 14.0, 25.51], [1.43, 11.93, 25.72], [4.17, 13.98, 27.39], [0.11, 7.84, 27.91], [0.24, 12.46, 27.79], [4.44, 10.15, 27.9], [0.08, 13.69, 46.15], [4.28, 11.02, 46.15], [0.19, 15.47, 46.34], [4.17, 12.81, 46.34], [1.26, 10.9, 44.93], [3.11, 13.57, 44.93], [1.24, 12.93, 44.89], [3.12, 15.6, 44.89], [0.28, 13.58, 43.3], [4.08, 10.91, 43.3], [0.24, 15.55, 43.33], [4.12, 12.88, 43.33], [1.24, 10.91, 41.79], [3.12, 13.58, 41.79], [1.23, 12.94, 41.79], [3.13, 15.61, 41.79], [0.28, 13.59, 40.25], [4.07, 10.91, 40.25], [0.23, 15.55, 40.25], [4.13, 12.87, 40.25], [1.24, 10.92, 38.71], [3.12, 13.57, 38.71], [1.22, 12.95, 38.71], [3.13, 15.61, 38.71], [0.28, 13.59, 37.17], [4.07, 10.91, 37.17], [0.23, 15.55, 37.17], [4.13, 12.87, 37.18], [1.24, 10.92, 35.64], [3.12, 13.57, 35.64], [1.22, 12.95, 35.64], [3.13, 15.61, 35.64], [0.27, 13.59, 34.08], [4.07, 10.92, 34.09], [0.22, 15.54, 34.12], [4.12, 12.86, 34.07], [1.25, 10.94, 32.59], [3.11, 13.61, 32.52], [1.2, 12.94, 32.5], [3.12, 15.61, 32.64], [0.22, 13.6, 30.95], [4.12, 10.9, 30.99], [0.14, 15.52, 31.06], [4.08, 12.83, 30.92], [1.44, 10.88, 29.69], [3.0, 13.78, 29.48], [1.19, 12.76, 29.4], [2.89, 15.61, 29.8], [0.08, 8.36, 46.15], [4.28, 5.69, 46.15], [0.19, 10.14, 46.34], [4.17, 7.47, 46.34], [1.26, 5.56, 44.93], [3.11, 8.23, 44.93], [1.24, 7.6, 44.89], [3.12, 10.27, 44.89], [0.28, 8.25, 43.3], [4.08, 5.58, 43.3], [0.24, 10.21, 43.33], [4.12, 7.54, 43.33], [1.24, 5.58, 41.79], [3.12, 8.24, 41.79], [1.23, 7.61, 41.79], [3.13, 10.27, 41.79], [0.28, 8.25, 40.25], [4.07, 5.57, 40.25], [0.23, 10.21, 40.25], [4.13, 7.53, 40.25], [1.24, 5.58, 38.71], [3.12, 8.24, 38.71], [1.22, 7.61, 38.71], [3.13, 10.27, 38.71], [0.28, 8.25, 37.17], [4.07, 5.57, 37.17], [0.23, 10.21, 37.17], [4.13, 7.53, 37.18], [1.24, 5.58, 35.64], [3.12, 8.24, 35.64], [1.22, 7.61, 35.64], [3.13, 10.27, 35.64], [0.27, 8.24, 34.11], [4.08, 5.56, 34.1], [0.22, 10.2, 34.09], [4.12, 7.54, 34.1], [1.25, 5.57, 32.58], [3.09, 8.24, 32.58], [1.21, 7.61, 32.57], [3.14, 10.28, 32.52], [0.22, 8.19, 31.05], [4.11, 5.57, 31.07], [0.26, 10.15, 31.0], [4.08, 7.52, 31.05], [1.13, 5.44, 29.39], [2.96, 8.02, 29.51], [1.09, 7.52, 29.54], [3.19, 10.04, 29.46], [0.08, 3.02, 46.15], [4.28, 0.35, 46.15], [0.19, 4.8, 46.34], [4.17, 2.13, 46.34], [1.26, 0.23, 44.93], [3.11, 2.89, 44.93], [1.24, 2.26, 44.89], [3.12, 4.93, 44.89], [0.28, 2.91, 43.3], [4.08, 0.24, 43.3], [0.24, 4.87, 43.33], [4.12, 2.2, 43.33], [1.24, 0.24, 41.79], [3.12, 2.9, 41.79], [1.23, 2.27, 41.79], [3.13, 4.93, 41.79], [0.28, 2.91, 40.25], [4.07, 0.23, 40.25], [0.23, 4.87, 40.25], [4.13, 2.19, 40.25], [1.24, 0.24, 38.71], [3.12, 2.9, 38.71], [1.22, 2.28, 38.71], [3.13, 4.93, 38.71], [0.28, 2.91, 37.17], [4.07, 0.23, 37.17], [0.23, 4.87, 37.17], [4.13, 2.19, 37.18], [1.24, 0.24, 35.64], [3.12, 2.9, 35.64], [1.22, 2.28, 35.64], [3.13, 4.93, 35.64], [0.28, 2.9, 34.09], [4.08, 0.23, 34.12], [0.23, 4.87, 34.11], [4.13, 2.2, 34.1], [1.22, 0.2, 32.54], [3.11, 2.89, 32.56], [1.22, 2.26, 32.56], [3.13, 4.93, 32.57], [0.29, 2.94, 31.03], [4.02, 0.25, 31.05], [0.23, 4.88, 31.09], [4.14, 2.23, 31.02], [1.2, 0.33, 29.49], [3.16, 2.91, 29.47], [1.26, 2.43, 29.49], [3.22, 5.03, 29.49]], "largest_force_eV_per_A": 0.073}, "run_times": ["structure search with the learned potential PET-MAD and D3 (232 atoms): 732 s on 16 vCPUs (AMD EPYC).", "r²SCAN+rVV10 potentials and edges of a bulk crystal in our DFT code, 2 runs (4 to 8 atoms): 5 to 7 s each on 16 vCPUs (AMD EPYC, Intel Xeon).", "HSE06 band edges of a bulk crystal in our DFT code, 2 runs (4 to 8 atoms): 7 to 9 s each on 16 vCPUs (AMD EPYC).", "r²SCAN+rVV10 relaxation of a slab in our DFT code, 5 runs (88 to 232 atoms): 145 to 2,031 s each on 16 vCPUs (AMD EPYC).", "r²SCAN+rVV10 single point of a slab in our DFT code, 5 runs (88 to 232 atoms): 69 to 330 s each on 16 vCPUs (AMD EPYC)."]}